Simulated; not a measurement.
{"series": "Adsorption of the hydrogen halides on amorphous SiO₂ with 2.1 OSiMe₃ and 2.1 OH per nm², beyond DFT", "what_changes": "the halogen", "about": "These values are gathered from the members' own records, and the series may have further members that aren't given here. A pair of members is compared in the methods that have both. The methods disagree on it if two put it in opposite orders, each by more than any stated margin, and it's otherwise too close to tell if one is within that margin. Signs are counted likewise. A percentage is null where the mean size is within the margin. Agreement between methods doesn't show that they're right.", "quantities": [{"quantity": "adsorption energy, in eV", "methods_and_checks": ["Plane-wave PAW DFT, with one adsorbate in a periodic slab's cell. A learned potential proposed the poses, r²SCAN+rVV10 relaxed the best, and the other functionals took its lowest structure, which they relaxed again on metals and left as it was elsewhere, so another form may be lower in them. Each value is for the lowest structure found in which the adsorbate stays whole, counted from the clean slab and the free adsorbate, and is negative for binding. A member that reacted in every start, or in effect in its lowest structure, is missing. Reactions weren't searched for and no barrier was calculated, so a member with no remark on a lower product may be only metastable too. Members can also differ in their cell, as each one's coverage shows, and unlike surfaces in their slab's thickness and in how fully they're ended. The methods beyond DFT are single points on r²SCAN+rVV10's structures. The RPA takes the whole slab and PBEsol's orbitals, and rSE adds renormalised single excitations. A CCSD(T)-corrected value is RPA+rSE's on the slab, or failing that r²SCAN+rVV10's, plus CCSD(T)'s difference from it on a capped cluster."], "members": [{"member": "HF", "note": "0.7 per nm²; hydrogen-bonded, reaching below the outermost atoms; counted from a metastable form of the clean slab; in r²SCAN+rVV10 its class is unchecked against measurements; its own record has a doubt; in CCSD(T) its class is unchecked against measurements", "CCSD(T)-corrected": -0.5, "RPA+rSE": -0.54, "RPA": -0.43, "r²SCAN+rVV10": -0.58, "rev-vdW-DF2": -0.52, "RPBE-D3": -0.43, "HSE06-D3": -0.53, "ωB97M-V": -0.53}, {"member": "HCl", "note": "0.7 per nm²; hydrogen-bonded, reaching below the outermost atoms; counted from a metastable form of the clean slab; in r²SCAN+rVV10 its class is unchecked against measurements; in CCSD(T) its class is unchecked against measurements", "CCSD(T)-corrected": -0.35, "RPA+rSE": -0.36, "RPA": -0.27, "r²SCAN+rVV10": -0.41, "rev-vdW-DF2": -0.39, "RPBE-D3": -0.37, "HSE06-D3": -0.43, "ωB97M-V": -0.38}], "agreement": {"margin": 0.05, "all methods": {"on_each_member's_sign": {"agree": 2, "disagree": 0}, "on_each_pair's_order": {"agree": 1, "disagree": 0}}, "RPA+rSE against CCSD(T)-corrected": {"on_each_member's_sign": {"agree": 2, "disagree": 0}, "on_each_pair's_order": {"agree": 1, "disagree": 0}, "mean_difference": -0.025, "mean_absolute_difference_as_percent_of_the_mean_size": 5.9, "mean_absolute_difference_in_changes_between_members_as_percent_of_their_mean_size": 20.0}, "RPA against CCSD(T)-corrected": {"on_each_member's_sign": {"agree": 2, "disagree": 0}, "on_each_pair's_order": {"agree": 1, "disagree": 0}, "mean_difference": 0.075, "mean_absolute_difference_as_percent_of_the_mean_size": 17.6, "mean_absolute_difference_in_changes_between_members_as_percent_of_their_mean_size": 6.7}, "r²SCAN+rVV10 against CCSD(T)-corrected": {"on_each_member's_sign": {"agree": 2, "disagree": 0}, "on_each_pair's_order": {"agree": 1, "disagree": 0}, "mean_difference": -0.07, "mean_absolute_difference_as_percent_of_the_mean_size": 16.5, "mean_absolute_difference_in_changes_between_members_as_percent_of_their_mean_size": 13.3}, "rev-vdW-DF2 against CCSD(T)-corrected": {"on_each_member's_sign": {"agree": 2, "disagree": 0}, "on_each_pair's_order": {"agree": 1, "disagree": 0}, "mean_difference": -0.03, "mean_absolute_difference_as_percent_of_the_mean_size": 7.1, "mean_absolute_difference_in_changes_between_members_as_percent_of_their_mean_size": 13.3}, "RPBE-D3 against CCSD(T)-corrected": {"on_each_member's_sign": {"agree": 2, "disagree": 0}, "on_each_pair's_order": {"agree": 1, "disagree": 0}, "mean_difference": 0.025, "mean_absolute_difference_as_percent_of_the_mean_size": 10.6, "mean_absolute_difference_in_changes_between_members_as_percent_of_their_mean_size": 60.0}, "HSE06-D3 against CCSD(T)-corrected": {"on_each_member's_sign": {"agree": 2, "disagree": 0}, "on_each_pair's_order": {"agree": 1, "disagree": 0}, "mean_difference": -0.055, "mean_absolute_difference_as_percent_of_the_mean_size": 12.9, "mean_absolute_difference_in_changes_between_members_as_percent_of_their_mean_size": 33.3}, "ωB97M-V against CCSD(T)-corrected": {"on_each_member's_sign": {"agree": 2, "disagree": 0}, "on_each_pair's_order": {"agree": 1, "disagree": 0}, "mean_difference": -0.03, "mean_absolute_difference_as_percent_of_the_mean_size": 7.1, "mean_absolute_difference_in_changes_between_members_as_percent_of_their_mean_size": 0.0}}}]}